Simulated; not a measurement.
{"series": "Diffusion of Al in place of Si, with one Si vacancy, along grain boundaries of NiSi2 (fluorite)", "what_changes": "the boundary", "about": "These values are gathered from the members' own records, and the series may have further members that aren't given here. A pair of members is compared in the methods that have both. The methods disagree on it if two put it in opposite orders, each by more than any stated margin, and it's otherwise too close to tell if one is within that margin. Signs are counted likewise. A percentage is null where the mean size is within the margin. Agreement between methods doesn't show that they're right.", "quantities": [{"quantity": "migration barrier in the easiest direction, in eV", "methods_and_checks": ["r²SCAN forms and saddles in the DFT code, from a learned potential's search, with the other methods as single points on those structures, scaled to their own lattices. They're at 0 K, with one defect in a small periodic cell. Each migration barrier counts from the lowest state in its own cell, so a boundary that binds the mover can have a higher one than the crystal and still carry more. A migration barrier leaves out the cost of forming the defect. Antisites weren't sought beside a guest, while one of the host's own defects stands for any small group that was found with that atom less or more. Too few measurements could be compared to pass or fail our migration barriers in conducting compounds. The mean error of r²SCAN was 1.56 eV for 3 loosely measured activation energies of guests in films of TiN (205% of their size, with all of ours too high). Such measurements disagree widely, and a film may have open gaps between its grains. "], "members": [{"member": "Σ3 (111)[1-10] symmetric tilt boundary", "r²SCAN": 1.58, "PBEsol": 1.34, "RPBE": 1.35}, {"member": "Σ11 (113)[1-10] symmetric tilt boundary", "r²SCAN": 2.13, "PBEsol": 2.07, "RPBE": 1.93}, {"member": "Σ5 (310)[001] symmetric tilt boundary", "note": "At the boundary a lone Si vacancy's lowest form has antisites in r²SCAN. Those weren't sought systematically beside the guest, so the pair may be only metastable, and its values don't compare with that vacancy's.", "r²SCAN": 1.45, "PBEsol": 1.23, "RPBE": 1.27}, {"member": "Σ5 (210)[001] symmetric tilt boundary", "r²SCAN": 1.39, "PBEsol": 1.18, "RPBE": 1.1}], "agreement": {"margin": 0.05, "all methods": {"on_each_member's_sign": {"agree": 4, "disagree": 0}, "on_each_pair's_order": {"agree": 5, "disagree": 0, "too_close_to_tell": 1}}, "PBEsol against r²SCAN": {"on_each_member's_sign": {"agree": 4, "disagree": 0}, "on_each_pair's_order": {"agree": 5, "disagree": 0, "too_close_to_tell": 1}, "mean_difference": -0.182, "mean_absolute_difference_as_percent_of_the_mean_size": 11.1, "mean_absolute_difference_in_changes_between_members_as_percent_of_their_mean_size": 23.4}, "RPBE against r²SCAN": {"on_each_member's_sign": {"agree": 4, "disagree": 0}, "on_each_pair's_order": {"agree": 6, "disagree": 0}, "mean_difference": -0.225, "mean_absolute_difference_as_percent_of_the_mean_size": 13.7, "mean_absolute_difference_in_changes_between_members_as_percent_of_their_mean_size": 15.3}}}, {"quantity": "segregation energy of the lowest state, in eV (negative where it's bound)", "methods_and_checks": ["r²SCAN forms and saddles in the DFT code, from a learned potential's search, with the other methods as single points on those structures, scaled to their own lattices. They're at 0 K, with one defect in a small periodic cell. Each migration barrier counts from the lowest state in its own cell, so a boundary that binds the mover can have a higher one than the crystal and still carry more. A migration barrier leaves out the cost of forming the defect. Antisites weren't sought beside a guest, while one of the host's own defects stands for any small group that was found with that atom less or more. Too few measurements could be compared to pass or fail our migration barriers in conducting compounds. The mean error of r²SCAN was 1.56 eV for 3 loosely measured activation energies of guests in films of TiN (205% of their size, with all of ours too high). Such measurements disagree widely, and a film may have open gaps between its grains. "], "members": [{"member": "Σ3 (111)[1-10] symmetric tilt boundary", "r²SCAN": 1.51, "PBEsol": 1.19, "RPBE": 0.88}, {"member": "Σ11 (113)[1-10] symmetric tilt boundary", "r²SCAN": -0.54, "PBEsol": -0.73, "RPBE": -0.75}, {"member": "Σ5 (310)[001] symmetric tilt boundary", "note": "At the boundary a lone Si vacancy's lowest form has antisites in r²SCAN. Those weren't sought systematically beside the guest, so the pair may be only metastable, and its values don't compare with that vacancy's."}, {"member": "Σ5 (210)[001] symmetric tilt boundary", "r²SCAN": 0.16, "PBEsol": 0.07, "RPBE": -0.05}]}, {"quantity": "migration barrier in the easiest direction less the perfect crystal's, in eV", "methods_and_checks": ["r²SCAN forms and saddles in the DFT code, from a learned potential's search, with the other methods as single points on those structures, scaled to their own lattices. They're at 0 K, with one defect in a small periodic cell. Each migration barrier counts from the lowest state in its own cell, so a boundary that binds the mover can have a higher one than the crystal and still carry more. A migration barrier leaves out the cost of forming the defect. Antisites weren't sought beside a guest, while one of the host's own defects stands for any small group that was found with that atom less or more. Too few measurements could be compared to pass or fail our migration barriers in conducting compounds. The mean error of r²SCAN was 1.56 eV for 3 loosely measured activation energies of guests in films of TiN (205% of their size, with all of ours too high). Such measurements disagree widely, and a film may have open gaps between its grains. "], "members": [{"member": "Σ3 (111)[1-10] symmetric tilt boundary", "r²SCAN": 0.14, "PBEsol": 0.04, "RPBE": 0.09}, {"member": "Σ11 (113)[1-10] symmetric tilt boundary", "r²SCAN": 0.68, "PBEsol": 0.76, "RPBE": 0.67}, {"member": "Σ5 (310)[001] symmetric tilt boundary", "note": "At the boundary a lone Si vacancy's lowest form has antisites in r²SCAN. Those weren't sought systematically beside the guest, so the pair may be only metastable, and its values don't compare with that vacancy's.", "r²SCAN": 0.01, "PBEsol": -0.07, "RPBE": 0.01}, {"member": "Σ5 (210)[001] symmetric tilt boundary", "r²SCAN": -0.05, "PBEsol": -0.12, "RPBE": -0.16}], "agreement": {"margin": 0.05, "all methods": {"on_each_member's_sign": {"agree": 1, "disagree": 0, "too_close_to_tell": 3}, "on_each_pair's_order": {"agree": 5, "disagree": 0, "too_close_to_tell": 1}}, "PBEsol against r²SCAN": {"on_each_member's_sign": {"agree": 1, "disagree": 0, "too_close_to_tell": 3}, "on_each_pair's_order": {"agree": 5, "disagree": 0, "too_close_to_tell": 1}, "mean_difference": -0.0425, "mean_absolute_difference_as_percent_of_the_mean_size": 37.5, "mean_absolute_difference_in_changes_between_members_as_percent_of_their_mean_size": 23.7}, "RPBE against r²SCAN": {"on_each_member's_sign": {"agree": 2, "disagree": 0, "too_close_to_tell": 2}, "on_each_pair's_order": {"agree": 6, "disagree": 0}, "mean_difference": -0.0425, "mean_absolute_difference_as_percent_of_the_mean_size": 19.3, "mean_absolute_difference_in_changes_between_members_as_percent_of_their_mean_size": 15.9}}}, {"quantity": "activation energy of that mover's dilute flux in the easiest direction less the perfect crystal's, in eV (with the segregation energy counted)", "methods_and_checks": ["r²SCAN forms and saddles in the DFT code, from a learned potential's search, with the other methods as single points on those structures, scaled to their own lattices. They're at 0 K, with one defect in a small periodic cell. Each migration barrier counts from the lowest state in its own cell, so a boundary that binds the mover can have a higher one than the crystal and still carry more. A migration barrier leaves out the cost of forming the defect. Antisites weren't sought beside a guest, while one of the host's own defects stands for any small group that was found with that atom less or more. Too few measurements could be compared to pass or fail our migration barriers in conducting compounds. The mean error of r²SCAN was 1.56 eV for 3 loosely measured activation energies of guests in films of TiN (205% of their size, with all of ours too high). Such measurements disagree widely, and a film may have open gaps between its grains. "], "members": [{"member": "Σ3 (111)[1-10] symmetric tilt boundary", "r²SCAN": 1.64, "PBEsol": 1.23, "RPBE": 0.97}, {"member": "Σ11 (113)[1-10] symmetric tilt boundary", "r²SCAN": 0.14, "PBEsol": 0.03, "RPBE": -0.08}, {"member": "Σ5 (310)[001] symmetric tilt boundary", "note": "At the boundary a lone Si vacancy's lowest form has antisites in r²SCAN. Those weren't sought systematically beside the guest, so the pair may be only metastable, and its values don't compare with that vacancy's."}, {"member": "Σ5 (210)[001] symmetric tilt boundary", "r²SCAN": 0.1, "PBEsol": -0.06, "RPBE": -0.21}]}]}